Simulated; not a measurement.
{"formula": "Rb4Ru2OCl10", "space_group": "I4/mmm", "property": "effective masses", "method": {"name": "r²SCAN+rVV10 without spin–orbit coupling or phonons, as the bare bands' conductivity masses, averaged over each edge's carriers at 300 K", "program": "The DFT code and BoltzTraP2 26.3.1"}, "notes": ["A carrier's mass is the harmonic mean over directions.", "The distance to the next band is the least at one k-point, among the states within 0.1 eV of the edge.", "A density-of-states mass gives the effective density of states at 300 K, and can lie under the conductivity mass where a band isn't parabolic.", "Values are capped at 50 mₑ. A heavier mass is only rough, and the interpolation's noise can make it far too light.", "Coordinates of k are in the reciprocal axes of the conventional cell."], "caution": "Some of these results are doubtful; see the notes after them.", "structure": {"cell": {"a": 7.265, "c": 17.068}, "sites": [["Rb", "4c", 0, 0.5, 0], ["Rb", "4d", 0, 0.5, 0.25], ["Ru", "4e", 0, 0, 0.105], ["O", "2a", 0, 0, 0], ["Cl", "4e", 0, 0, 0.2416], ["Cl", "16m", 0.2314, 0.2314, 0.1145]], "relaxed_in": "r²SCAN+rVV10", "starting_structure": "a guess, made by putting other elements into another crystal's structure, and relaxing or resizing it with learned potentials"}, "values": {"electron_mass_mₑ": 29, "electron_masses_by_direction_mₑ": {"in the ab plane": 37, "along c": 20}, "electron_density_of_states_mass_mₑ": 23, "effective_density_of_conduction_states_at_300_K_per_cm3": 2.7e+21, "conduction_bottom_at": "zone-boundary point k = (0.5, 0.5, 0)", "distance_to_the_next_conduction_band_eV": 0.0, "hole_mass_mₑ": 3.6, "hole_masses_by_direction_mₑ": {"in the ab plane": 2.4, "along c": "over 50"}, "hole_density_of_states_mass_mₑ": 5.4, "effective_density_of_valence_states_at_300_K_per_cm3": 3.1e+20, "valence_top_at": "zone-boundary point k = (0.5, 0.5, 0)", "distance_to_the_next_valence_band_eV": 0.0}, "ground_state": {"method": "r²SCAN+rVV10", "program": "dft", "energy_above_hull_meV_per_atom": 7, "magnetic_order": "none"}, "notes_on_the_results": {"notes": ["Holes, whose edge lies at the zone-boundary point k = (0.5, 0.5, 0): 2.38 mₑ in the ab plane and 380 along c, with a harmonic mean of 3.55. Their density-of-states mass, with all bands and valleys, is 5.37 mₑ. At the edge's own wavevector, the next band lies 0.05 eV lower. Among the states within 0.1 eV of the edge, that vertical distance falls to zero.", "The gap of these bands, 0.79 eV, is well under HSE06's with spin–orbit coupling, 1.55, but HSE06 can overstate the gaps of such compounds, so either may be the nearer.", "The remaining notes are on the crystal's structure and ground state.", "At its size, the gap in r²SCAN+rVV10 is typically 20 to 40% too narrow, by our tests, and can be under half the real one."], "on_the_method": {"known_error": "We have no test on bands as narrow as its electrons' and holes', whose masses depend strongly on the functional, and whose real carriers often hop as small polarons."}}, "run_times": {"this_property": ["r²SCAN+rVV10 single point with band energies, 5 runs (17 atoms, 75 k-points): from 7 s (bands at 20 k-points) to 52 s (bands at 320 k-points) on 16 vCPUs, summing to 1.9 min.", "r²SCAN+rVV10 single point with band energies (17 atoms, 75 k-points, bands at 1 k-point): 23 s on 4 vCPUs (Intel Xeon).", "BoltzTraP2, band interpolation and Boltzmann transport (17 atoms, 6 bands, 126 irreducible k-points): 3 s on 4 vCPUs (AMD EPYC).", "Together these used 33 vCPU-minutes."]}}